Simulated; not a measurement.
{"material": "perovskite CaTiO₃ with 6 Y for Ca and 6 Al for Ti in 8 formula units, with its cations in a quasi-random order, stress-free", "wanted": "its energy against competing phases", "series": ["perovskite ATiO₃ with 6 Y for A and 6 Al for Ti in 8 formula units, with its cations in a quasi-random order, stress-free: A changes", "perovskite CaTiO₃ with 6 M for Ca and 6 Al for Ti in 8 formula units, with its cations in a quasi-random order, stress-free: M changes", "perovskite CaTiO₃ with n times 1 Y for Ca and 1 Al for Ti, with its cations in a quasi-random order, stress-free: the share changes"], "method": "Plane-wave PAW DFT in VASP 6.6.1 (a patched build, r10), at 0 K and without spin, in a neutral periodic cell, Ca₂Y₆Ti₂Al₆O₂₄. It has a cutoff of 600 eV, mostly the GW potentials, a correction for Pulay stress, and 8 k-points, moved a quarter of a step off Γ. Its cations' order is the one in that cell whose pair correlations are nearest to a random alloy's. The learned potential PET-MAD searched for distortions from 34 shaken starts, and PBEsol relaxed its lowest 3 minima and went on from the lowest. As the cell repeats, its remaining Ca and Ti atoms form endless rows of sites under 4 Å apart. Each functional relaxed the atoms and the lattice itself, and went on downhill wherever a vibration at Γ was unstable, alone or with a strain, whose stiffness was taken from the learned potential. So only distortions with this cell's period were tried. Each other phase has its own search and relaxations, in a cell and on a k-mesh of its own. HSE06's energies are for the r²SCAN+rVV10 structures, as PBEsol's on a fine k-mesh plus the hybrid's change from it on a coarse one.", "definitions": "A formula unit is that of the undoped host, CaTiO₃, with its share of any added or missing atoms. Energies have no zero-point or thermal part, and no surfaces. A cell's framework is the bonds of the cations on Ti's sites, up to 1.3 times each one's mean length. The cell counts as its phase while it keeps most of the ideal framework's bonds, gains few others, and keeps roughly its shape, so it may be tilted, distorted, or rebuilt around a dopant. Coordinations are Hoppe's effective ones. Other compounds of these elements, which weren't tried, may lie lower.", "known_errors": ["These energies have no check against measurements for such oxides.", "In four cases, finer k-meshes moved these energies by up to 1.5 meV per formula unit (6% of that difference), and HSE06's by up to 4 meV (1% of that one).", "A doped cell is one arrangement, and not an average over them. So the arrangement, and the cell's shape, can decide the sign of a change, and of a trend with the share.", "The learned potential slightly favours polar forms. Of the first 135 cells that were searched again from another seed, two ended lower, by 1 and 4 meV per formula unit. "], "a_formula_unit_could_split_into": {"perovskite CaTiO₃": 0.25, "perovskite YAlO₃": 0.75}, "its energy over the compounds into which it could split, in meV per formula unit": {"r²SCAN+rVV10": 59.5, "PBEsol": 50.8, "LDA": 49.1, "HSE06": 60.2, "methods_agree_on_the_sign": "yes"}, "each_phase_in_r²SCAN+rVV10": {"perovskite": {"space_group": "Pm", "a_b_c_A": [3.737, 3.712, 3.729], "volume_per_formula_unit_A3": 51.71, "mean_bond_A_and_coordination": {"Ca": [2.439, 7.5], "Y": [2.374, 7.6], "Al": [1.909, 6.0], "Ti": [1.938, 5.9]}, "framework's_bonds": {"ideal": 48, "lost": 0, "new": 0}, "largest_shift_from_an_ideal_site_A": 0.58, "HSE06_gap_eV": 4.72}, "perovskite CaTiO₃": {"space_group": "Pnma", "a_b_c_A": [3.813, 3.813, 3.802], "volume_per_formula_unit_A3": 55.25, "mean_bond_A_and_coordination": {"Ca": [2.462, 7.7], "Ti": [1.953, 6.0]}, "framework's_bonds": {"ideal": 24, "lost": 0, "new": 0}, "largest_shift_from_an_ideal_site_A": 0.44, "HSE06_gap_eV": 3.97}, "perovskite YAlO₃": {"space_group": "Pnma", "a_b_c_A": [3.705, 3.705, 3.681], "volume_per_formula_unit_A3": 50.53, "mean_bond_A_and_coordination": {"Y": [2.368, 7.5], "Al": [1.902, 6.0]}, "framework's_bonds": {"ideal": 24, "lost": 0, "new": 0}, "largest_shift_from_an_ideal_site_A": 0.45, "HSE06_gap_eV": 7.38}}, "run_times": ["a search with the learned potential PET-MAD, 3 runs (20 to 40 atoms): 88 to 214 s each on 16 vCPUs (AMD EPYC).", "PBEsol relaxation in VASP, 4 runs (40 atoms): 198 to 236 s each on 32 vCPUs (AMD EPYC).", "PBEsol forces on displaced atoms in VASP, 8 runs (40 atoms): 701 to 1,383 s each on 32 vCPUs (AMD EPYC, Intel Xeon).", "r²SCAN+rVV10 relaxation in VASP (40 atoms): 846 s on 32 vCPUs (AMD EPYC).", "PBEsol permittivity and Born charges by perturbation theory in VASP, 2 runs (40 atoms): 784 to 1,073 s each on 32 vCPUs (AMD EPYC).", "r²SCAN+rVV10 forces on displaced atoms in VASP, 3 runs (40 atoms): 580 to 1,014 s each on 32 vCPUs (AMD EPYC, Intel Xeon).", "r²SCAN+rVV10 relaxation under constant forces in VASP (40 atoms): 844 s on 32 vCPUs (Intel Xeon).", "r²SCAN+rVV10 levels on a fine mesh in VASP (40 atoms): 335 s on 32 vCPUs (Intel Xeon).", "PBEsol relaxation under constant forces in VASP (40 atoms): 265 s on 32 vCPUs (Intel Xeon).", "PBEsol levels on a fine mesh in VASP, 2 runs (40 atoms): 342 to 383 s each on 32 vCPUs (AMD EPYC).", "LDA relaxation in VASP (40 atoms): 136 s on 32 vCPUs (AMD EPYC).", "LDA forces on displaced atoms in VASP (40 atoms): 807 s on 32 vCPUs (AMD EPYC).", "LDA permittivity and Born charges by perturbation theory in VASP (40 atoms): 1,087 s on 32 vCPUs (AMD EPYC).", "LDA relaxation under constant forces in VASP (40 atoms): 190 s on 32 vCPUs (AMD EPYC).", "LDA levels on a fine mesh in VASP (40 atoms): 418 s on 32 vCPUs (AMD EPYC).", "HSE06 single point in VASP, 3 runs (20 to 40 atoms): 238 to 605 s each on 32 vCPUs (AMD EPYC, Intel Xeon).", "dielectric-dependent hybrid single point in VASP (40 atoms): 664 s on 32 vCPUs (AMD EPYC).", "PBEsol relaxation in VASP, 4 runs (20 atoms): 72 to 145 s each on 16 vCPUs (AMD EPYC, Intel Xeon).", "PBEsol forces on displaced atoms in VASP, 4 runs (20 atoms): 243 to 636 s each on 16 vCPUs (AMD EPYC, Intel Xeon).", "r²SCAN+rVV10 relaxation in VASP, 2 runs (20 atoms): 420 to 630 s each on 16 vCPUs (AMD EPYC).", "PBEsol permittivity and Born charges by perturbation theory in VASP, 2 runs (20 atoms): 324 to 872 s each on 16 vCPUs (AMD EPYC).", "r²SCAN+rVV10 forces on displaced atoms in VASP, 5 runs (20 atoms): 353 to 1,066 s each on 16 vCPUs (AMD EPYC, Intel Xeon).", "LDA relaxation in VASP, 2 runs (20 atoms): 111 to 141 s each on 16 vCPUs (AMD EPYC).", "LDA forces on displaced atoms in VASP, 3 runs (20 atoms): 150 to 623 s each on 16 vCPUs (AMD EPYC, Intel Xeon).", "PBEsol levels on a fine mesh in VASP, 2 runs (20 atoms): 95 to 107 s each on 16 vCPUs (AMD EPYC, Intel Xeon)."]}